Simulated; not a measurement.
{"property": "how strain changes a point defect's energies", "host": "silicon", "formula": "Si", "defect": "C on a site of Si paired with an interstitial F", "symbol": "C_Si–F_i", "method": "Plane-wave PAW DFT, in a supercell of 256 sites with one k-point away from Γ, Gaussian smearing of 0.01 eV and no symmetry, at 0 K and without vibrations, dispersion or spin–orbit coupling. Each charge starts from its own lowest site, structure and spin, which a search of many sites, rebonded shapes and random moves had found in r²SCAN and HSE06, without strain and with an older build. HSE06 relaxed the atoms to 0.005 eV/Å without strain, and to 0.01 at each strain of the series. DD-r²SCAN and r²SCAN each moved the atoms again, without strain. Each method has its own lattice and elastic constants, and its cutoff's middle is 510 eV in HSE06, 570 eV in DD-r²SCAN and 570 eV in r²SCAN. DD-r²SCAN is a dielectric-dependent global hybrid on r²SCAN, whose 8.5% of exact exchange is the inverse of r²SCAN's optical permittivity. G₀W₀ gives only the slope of the host's gap, on r²SCAN's orbitals and lattice and among 6×6×6 k-points, and warned that its gap or screening isn't converged. Each relaxed cell was searched for lower electronic states. A strained one starts from the unstrained structure and magnetic order, so another form may come lower under strain. Dipoles come from the stress less the perfect supercell's, averaged over the defect's own symmetry. Charged formation energies have Kumagai and Oba's correction, with r²SCAN's static permittivity and its slope in the strain. Their dipoles take the band edge's own slope, in place of the program's estimated offset.", "known_error": "Against measurements, and as a share of their mean size, HSE06 missed the volumes of 12 dopants in Si, Ge, GaAs and diamond by 20% on average, the pressure shifts of 16 levels in Si, Ge, GaAs and InP by 19%, and the traceless dipoles of 6 defects in Si and diamond by 26%, with every clear sign right. Most of those levels' shifts are largely the band's own. No other host was checked, and so no oxide or nitride.", "definitions": "Strain and stress are positive in tension. The conventional cell's a lies along x and its b in the plane of x and y, and tensors are listed as xx, yy, zz, yz, xz and xy. The elastic dipole is minus the formation energy's slope in the strain, with the atoms' chemical potentials fixed. The relaxation volume is that energy's slope in the pressure, where 1 Å³ is 6.24 meV/GPa. It's the crystal's change of volume at a fixed number of sites. An atom's listed neighbours are only its nearest, and may leave out bonds that are over about a tenth longer. A charged defect's values depend on where its electrons go, and have the Fermi level tied to the valence band's top unless they name the conduction band. Where a strain splits either edge, dipoles and slopes take its mean, while the series takes the highest valence state and the lowest conduction one. Under biaxial strain the crystal is a film on the named plane with a free face, and under uniaxial stress a bar along the named direction with free sides, both by linear elasticity. Slopes are for the printed orientation under each equivalent plane or direction. The series takes at each sign the one that lowers the energy most, as if the defect could turn. Each charge is oriented and turned by itself, so the difference of two charges' printed slopes needn't be a level's.", "notes": [], "host_crystal": {"space_group": "Fd-3m", "a_b_c_Å": {"HSE06": [5.439, 5.439, 5.439], "DD-r²SCAN": [5.438, 5.438, 5.438], "r²SCAN": [5.444, 5.444, 5.444]}, "volume_per_atom_Å3": {"HSE06": 20.11, "DD-r²SCAN": 20.1, "r²SCAN": 20.17}, "bulk_modulus_GPa": {"HSE06": 98, "DD-r²SCAN": 99, "r²SCAN": 97}, "elastic_constants_in_HSE06_GPa": {"C11": 169, "C12": 63, "C44": 81}, "band_gap_eV": {"HSE06": 1.14, "DD-r²SCAN": 1.13, "r²SCAN": 0.77}, "gap_under_pressure_meV_per_GPa": {"HSE06": -17.8, "DD-r²SCAN": -17.0, "r²SCAN": -17.7, "G₀W₀": -15.4}, "dipole_to_add_per_unit_charge_for_the_conduction_band_in_HSE06_eV": [-1.7, -1.7, -1.7, 0.0, 0.0, 0.0]}, "states": [{"charge": 1, "net_spin_μB": 0, "structure_in_HSE06": {"point_group_within_0.04_Å": "m", "in_words": "One C has 4 Si at 1.92 to 2.03 Å, and lies on a site of Si, which in the perfect crystal has 4 neighbours at a mean 2.35 Å. One F lies between the sites, with 2 Si at 1.73 to 1.79 Å. One Si has 1 F at 1.73 Å, 1 C at 1.92 Å and 2 Si at 2.39 Å, and lies 0.68 Å from a site of Si, which in the perfect crystal has 4 neighbours at a mean 2.35 Å. The host's other largest moves are Si by 0.53 Å, Si by 0.36 Å and Si by 0.36 Å.", "nearest_atoms_Å": ["C -0.97 -0.55 0.97", "Si 0.00 0.80 0.00", "F 0.97 -0.25 -0.97", "Si 2.14 -0.93 -2.14", "Si -2.13 0.58 2.13", "Si -2.06 -1.74 -0.26", "Si 0.26 -1.74 2.06", "Si -0.97 2.10 -1.75", "Si 1.75 2.10 0.97"]}, "Bader_charges_and_volumes_in_HSE06": "C -2.55 e and 19.4 Å³; F -0.98 e and 12.9 Å³; Si +1.10 e and 14.4 Å³", "elastic_dipole_eV": {"HSE06": [-7.0, -8.5, -7.0, 4.0, -4.3, -4.0], "DD-r²SCAN": [-6.9, -8.6, -6.9, 4.0, -4.3, -4.0], "r²SCAN": [-6.7, -8.3, -6.7, 3.9, -4.2, -3.9]}, "relaxation_volume_Å3": {"HSE06": -12.3, "DD-r²SCAN": -12.1, "r²SCAN": -12.0}, "relaxation_volume_with_the_Fermi_level_at_the_conduction_band_Å3": {"HSE06": -15.1, "DD-r²SCAN": -14.8, "r²SCAN": -14.8}, "slopes_of_the_formation_energy": {"meV_per_%_of_biaxial_strain": {"(0 0 1), (1 0 0)": {"HSE06": 103, "DD-r²SCAN": 104, "r²SCAN": 101}, "(0 1 0)": {"HSE06": 76, "DD-r²SCAN": 76, "r²SCAN": 73}}, "meV_per_%_of_strain_under_uniaxial_stress": {"[1 1 0], [0 1 -1]": {"HSE06": 90, "DD-r²SCAN": 91, "r²SCAN": 89}, "[1 -1 0], [0 1 1]": {"HSE06": 6, "DD-r²SCAN": 6, "r²SCAN": 6}, "[1 0 -1]": {"HSE06": -10, "DD-r²SCAN": -10, "r²SCAN": -10}, "[1 0 1]": {"HSE06": 81, "DD-r²SCAN": 81, "r²SCAN": 79}}}}, {"charge": -1, "net_spin_μB": 0, "structure_in_HSE06": {"point_group_within_0.04_Å": "mm2", "in_words": "One F lies between the sites, with 2 Si at 1.94 Å. One C has 4 Si at 1.97 to 2.05 Å, and lies on a site of Si, which in the perfect crystal has 4 neighbours at a mean 2.35 Å. The host's other largest moves are Si by 0.38 Å, Si by 0.38 Å, Si by 0.34 Å and Si by 0.34 Å.", "nearest_atoms_Å": ["C 1.23 0.00 0.00", "F -1.23 0.00 0.00", "Si -0.09 1.11 -1.11", "Si -0.09 -1.11 1.11", "Si 2.33 1.15 1.15", "Si 2.33 -1.15 -1.15"]}, "Bader_charges_and_volumes_in_HSE06": "F -0.96 e and 10.1 Å³; C -2.48 e and 19.1 Å³", "elastic_dipole_eV": {"HSE06": [-11.4, -11.3, -11.3, 0.6, 0.0, 0.0], "DD-r²SCAN": [-11.0, -11.1, -11.1, 0.6, 0.0, 0.0], "r²SCAN": [-10.7, -10.8, -10.8, 0.6, 0.0, 0.0]}, "relaxation_volume_Å3": {"HSE06": -18.5, "DD-r²SCAN": -17.9, "r²SCAN": -17.8}, "relaxation_volume_with_the_Fermi_level_at_the_conduction_band_Å3": {"HSE06": -15.6, "DD-r²SCAN": -15.2, "r²SCAN": -14.9}, "slopes_of_the_formation_energy": {"meV_per_%_of_biaxial_strain": {"(0 0 1), (0 1 0)": {"HSE06": 143, "DD-r²SCAN": 139, "r²SCAN": 135}, "(1 0 0)": {"HSE06": 141, "DD-r²SCAN": 141, "r²SCAN": 137}}, "meV_per_%_of_strain_under_uniaxial_stress": {"[1 1 0], [1 -1 0], [1 0 -1], [1 0 1]": {"HSE06": 67, "DD-r²SCAN": 65, "r²SCAN": 63}, "[0 1 1]": {"HSE06": 59, "DD-r²SCAN": 59, "r²SCAN": 58}, "[0 1 -1]": {"HSE06": 73, "DD-r²SCAN": 73, "r²SCAN": 71}}}}], "levels": [{"transition": "(+1/-1)", "above_the_valence_band_eV": {"HSE06": 0.86, "DD-r²SCAN": 0.81, "r²SCAN": 0.6}, "growth_of_its_distance_from_the_valence_band_meV_per_GPa": {"HSE06": -19, "DD-r²SCAN": -18, "r²SCAN": -18}, "growth_of_its_distance_from_the_conduction_band_meV_per_GPa": {"HSE06": 2, "DD-r²SCAN": 1, "r²SCAN": 0}}], "agreement_of_the_methods": "Each of the defect's volumes and slopes has 3 methods. Of the 15 that aren't close to zero, they agree on every sign, and their range is a median 3% of the largest size. They agree on the order of the charges' volumes.", "series_in_HSE06": {"hydrostatic_pressure": {"volume_change_%": [-1.5, 0.0, 1.5], "pressure_GPa": [1.52, 0.0, -1.42], "band_gap_eV": [1.109, 1.136, 1.162], "charge_+1": {"change_in_formation_energy_meV": [-115, 0, 110], "the_same_at_the_conduction_band_meV": [-142, 0, 136], "mean_distance_from_C_to_its_4_nearest_Si_Å": [1.982, 1.993, 2.004], "mean_distance_from_F_to_its_2_nearest_Si_Å": [1.756, 1.76, 1.764]}, "charge_-1": {"change_in_formation_energy_meV": [-174, 0, 166], "mean_distance_from_F_to_its_2_nearest_Si_Å": [1.938, 1.94, 1.941], "mean_distance_from_C_to_its_4_nearest_Si_Å": [1.996, 2.007, 2.018]}, "(+1/-1)_above_the_valence_band_eV": [0.833, 0.863, 0.891]}, "biaxial_strain_on_(0 0 1)_unless_another_is_named": {"strain_%": [-2.0, -1.0, 0.0, 1.0, 2.0], "stress_GPa": [-3.92, -1.9, 0.0, 1.8, 3.49], "volume_change_per_unit_strain": 1.26, "band_gap_eV": [0.89, 1.015, 1.136, 0.965, 0.8], "rise_of_the_valence_top_beyond_its_mean_slope_meV": [97, 46, 0, 86, 169], "what_spin–orbit_coupling_would_add_to_that_rise_meV": [0, 0, 0, -14, -15], "charge_+1": {"plane": ["(0 0 1)", "(0 0 1)", null, "(0 1 0)", "(0 1 0)"], "change_in_formation_energy_meV": [-125, -61, 0, 159, 309], "the_same_at_the_conduction_band_meV": [-371, -182, 0, -12, -27], "mean_distance_from_C_to_its_4_nearest_Si_Å": [1.973, 1.983, 1.993, 2.002, 2.011], "mean_distance_from_F_to_its_2_nearest_Si_Å": [1.756, 1.758, 1.76, 1.765, 1.771]}, "charge_-1": {"plane": ["(0 0 1)", "(0 0 1)", null, "(1 0 0)", "(1 0 0)"], "change_in_formation_energy_meV": [-388, -190, 0, 54, 108], "mean_distance_from_F_to_its_2_nearest_Si_Å": [1.943, 1.941, 1.94, 1.945, 1.952], "mean_distance_from_C_to_its_4_nearest_Si_Å": [1.988, 1.997, 2.007, 2.014, 2.022]}, "(+1/-1)_above_the_valence_band_eV": [0.731, 0.798, 0.863, 0.81, 0.762]}, "uniaxial_stress_along_[1 1 0]_unless_another_is_named": {"strain_%": [-1.0, 0.0, 1.0], "stress_GPa": [-1.76, 0.0, 1.7], "volume_change_per_unit_strain": 0.59, "band_gap_eV": [1.027, 1.136, 1.048], "rise_of_the_valence_top_beyond_its_mean_slope_meV": [74, 0, 40], "what_spin–orbit_coupling_would_add_to_that_rise_meV": [-13, 0, -5], "charge_+1": {"direction": ["[1 1 0]", null, "[1 0 -1]"], "change_in_formation_energy_meV": [-18, 0, 29], "the_same_at_the_conduction_band_meV": [-127, 0, -59], "mean_distance_from_C_to_its_4_nearest_Si_Å": [1.989, 1.993, 1.997], "mean_distance_from_F_to_its_2_nearest_Si_Å": [1.76, 1.76, 1.766]}, "charge_-1": {"direction": ["[0 1 -1]", null, "[0 1 1]"], "change_in_formation_energy_meV": [-148, 0, 18], "mean_distance_from_F_to_its_2_nearest_Si_Å": [1.935, 1.94, 1.941], "mean_distance_from_C_to_its_4_nearest_Si_Å": [2.003, 2.007, 2.01]}, "(+1/-1)_above_the_valence_band_eV": [0.797, 0.863, 0.857]}}, "run_times": ["HSE06 relaxation and search for lower states of the perfect supercell, in the DFT code (256 atoms): 48 s on one H200.", "HSE06 relaxation and search for lower states, in the DFT code, 2 runs (257 atoms): 53 to 54 s each on one H200.", "HSE06 relaxations and searches for lower states under strain of the perfect supercell, in the DFT code, 7 runs (256 atoms): 78 to 147 s each on one H200.", "HSE06 relaxations and searches for lower states under strain, in the DFT code, 2 runs (257 atoms): 364 to 367 s each on one H200.", "HSE06 relaxations and searches for lower states under strain of the perfect supercell, in the DFT code (256 atoms): 84 s on one H100.", "DD-r²SCAN relaxation and search for lower states of the perfect supercell, in the DFT code (256 atoms): 62 s on one H200.", "DD-r²SCAN relaxation and search for lower states, in the DFT code, 2 runs (257 atoms): 70 s each on one H200.", "r²SCAN relaxation and search for lower states of the perfect supercell, in the DFT code (256 atoms): 229 s on 16 vCPUs (AMD EPYC).", "r²SCAN relaxation and search for lower states, in the DFT code, 2 runs (257 atoms): 361 to 362 s each on 16 vCPUs (AMD EPYC)."]}